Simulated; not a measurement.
{"material": "R-3 ScCl₃(0001) on Fm-3m CaF₂(111)", "family": "junctions of semiconductors and insulators", "design": {"substrate": "CaF2", "film": "ScCl3", "fit": 1}, "method": "One abrupt interface between two stoichiometric slabs in vacuum, at 0 K, with the film strained to the substrate. Indices are on the axes of each space group's standard setting. Each crystal was relaxed beforehand in r²SCAN+rVV10 in VASP. The learned potential PET-MAD ranked its faces and endings, and with D3 chose the arrangement, and but for magnetic metals and some other magnets set the film's thinning and inner displacements and each slab's far face, which DFT holds as they are. r²SCAN+rVV10 in our DFT code (PAW, 480 eV, dipole correction) relaxed up to 6 Å on each side of the interface, and the same atoms of each slab alone, for up to three pairs of endings. The values are those of the pair with the highest work of separation less the cost of its two cuts, which is the potential's less what the bare slabs gain in DFT. Band edges are those of the unstrained bulk crystals in HSE06, plus any spin–orbit shift from r²SCAN in VASP, lined up by the atoms' potentials in each slab's middle, and followed to the interface along any field there.", "check_against_measurements": {"summary": "The valence offsets were compared with published measurements on 103 pairs, whatever face was measured, and the conduction offsets on 40, many of them derived from measured gaps. They were 0.91 and 0.93 eV off (root mean square). Half of the valence offsets were within 0.38 eV, but 19 missed by over 1 eV, and the worst by 3.9 eV. Sorted afterwards, those with a face that is said to be made neutral by a partly filled plane, or with a warning of a field, did no better than predicting no change, and those with a gap of over 6 eV were about 1.2 eV off. The work and the dipole are unchecked. About a fifth of the library was added after this comparison: most of its magnets, ordered alloys and semimetals, every crystal of over 24 atoms, and those with Pr, Nd or a noble gas.", "properties": {"valence offset": {"bar": "missed, with a mean error in a change of 0.92 eV, against a bar of 0.35 and 1.76 for predicting no change", "least_change_taken_as_resolved": "0.95 eV"}, "conduction offset": {"bar": "missed, with a mean error in a change of 0.70 eV, against a bar of 0.35 and 1.42 for predicting no change", "least_change_taken_as_resolved": "0.95 eV"}}}, "known_limit": "Our DFT code often warns that a k-mesh, which is shifted off Γ, lacks the crystal's symmetry. For 107 bulk crystals with that warning, the HSE06 gaps were within 0.1 eV of VASP's. Its effect on the slabs is untested.", "warnings": ["Nothing tests how far the two crystals would react in time, or whether this interface could be grown. Other faces, endings or oxygen contents can give very different values."], "substrate": {"formula": "CaF2", "space_group": "Fm-3m", "lattice_lengths_A": [5.427, 5.427, 5.427], "face": "(111)", "cells_in_the_ending": 1, "outer_planes_before_relaxing": "F, Ca at 0.8 Å, F at 1.6 Å", "on_the_relaxed_bare_face": "each element's outermost atom lies at a depth of 0.0 Å for F and 0.8 Å for Ca", "hse06_gap_eV": 9.49, "r2scan_rvv10_gap_without_spin_orbit_coupling_eV": 7.94, "spin_orbit_coupling_included": false, "bare_ionisation_energy_eV": 9.65, "bare_electron_affinity_eV": 0.16}, "film": {"formula": "ScCl3", "space_group": "R-3", "lattice_lengths_A": [6.348, 6.348, 17.608], "face": "(0001)", "cells_in_the_ending": 1, "outer_planes_before_relaxing": "Cl₃, Sc₂ at 1.4 Å, Cl₃ at 2.8 Å", "on_the_relaxed_bare_face": "each element's outermost atom lies at a depth of 0.0 Å for Cl and 1.4 Å for Sc", "note": "The lattice lengths are the unstrained crystal's, and the bare levels the strained film's.", "hse06_gap_eV": 5.15, "r2scan_rvv10_gap_without_spin_orbit_coupling_eV": 4.08, "spin_orbit_coupling_included": false, "bare_ionisation_energy_eV": 8.95, "bare_electron_affinity_eV": 3.79}, "fit": "1 cell of ScCl₃(0001) on 3 of CaF₂(111), with [11-20] along [1-21], in 38.3 Å² and 86 atoms; the film is strained by +4.7% and +4.7% in the plane and −2.0% along its normal", "values": {"valence_offset_eV": 0.55, "conduction_offset_eV": -3.79, "work_of_separation_J_per_m2": 0.25, "shortest_distance_across_A": 3.24, "interface_dipole_eV": -0.16, "alignment": "straddling (type I), with the lower conduction edge in ScCl₃ and the higher valence edge in ScCl₃"}, "standard_errors": {}, "definitions": {"valence_offset_eV": "The film's valence edge less the substrate's.", "conduction_offset_eV": "The film's conduction edge less the substrate's.", "work_of_separation_J_per_m2": "The energy to part the interface into two relaxed slabs, with the film still strained.", "shortest_distance_across_A": "The shortest distance between an atom of the substrate and one of the film.", "interface_dipole_eV": "How far joining raises the film's levels against the substrate's, from where a common vacuum level puts them."}, "search": ["the learned potential PET-MAD, with D3's dispersion, relaxed 32 placings, and has a work of separation of 0.28 J/m² for this one", "CaF₂ ends, before relaxing and in one cell of its face, in F, Ca at 0.8 Å, F at 1.6 Å", "ScCl₃ ends, before relaxing and in one cell of its face, in Cl₃, Sc₂ at 1.4 Å, Cl₃ at 2.8 Å"], "other_endings": [], "bonding": "shortest distance across 3.24 Å (Cl–F, the film's atom first); contacts within 1.17 times their covalent radii and 0.7 Å of both atoms' shortest: none", "structure": {"cell_A": [[0.0, 6.647, 0.0], [-5.756, -3.323, 0.0], [0.0, 0.0, 53.76]], "symbols": "F Ca F F Ca F F Ca F F Ca F F Ca F F Ca F F Ca F F Ca F F Ca F F Ca F F Ca F F Ca F F Ca F F Ca F F Ca F F Ca F F Ca F F Ca F Cl Cl Cl Sc Sc Cl Cl Cl Cl Cl Cl Sc Sc Cl Cl Cl Cl Cl Cl Sc Sc Cl Cl Cl Cl Cl Cl Sc Sc Cl Cl Cl", "substrate_atoms": 54, "positions_from_the_learned_potential_A": [[-3.83, 0.0, 6.98], [-1.92, 1.11, 7.79], [-3.83, 2.22, 8.58], [-1.92, 1.11, 10.12], [-3.84, 2.21, 10.9], [-3.84, -0.0, 11.69], [-3.84, 2.22, 13.26], [-3.84, 0.0, 14.05], [-1.92, 1.11, 14.83], [-3.84, 0.0, 16.4], [-1.92, 1.11, 17.18], [-3.84, 2.22, 17.96], [-1.92, 1.11, 19.53], [-3.84, 2.22, 20.32], [-3.84, -0.0, 21.11], [-3.84, 2.21, 22.65], [-3.84, -0.0, 23.44], [-1.92, 1.11, 24.23], [-5.75, 3.33, 6.98], [-3.84, 4.43, 7.79], [-5.75, -1.11, 8.58], [-3.84, 4.43, 10.12], [-0.0, 2.21, 10.9], [-5.76, 3.32, 11.69], [-5.76, -1.11, 13.26], [0.0, 0.0, 14.05], [-3.84, 4.43, 14.83], [0.0, 0.0, 16.4], [-3.84, 4.43, 17.18], [-5.76, -1.11, 17.96], [-3.84, -2.21, 19.53], [-0.0, 2.22, 20.32], [-5.76, -3.32, 21.11], [-0.0, 2.22, 22.65], [-0.0, 0.0, 23.44], [-3.84, -2.21, 24.22], [-1.91, 3.33, 6.98], [-5.75, 1.11, 7.79], [-1.91, 5.54, 8.58], [-5.76, 1.11, 10.12], [-1.92, -1.11, 10.9], [-1.92, 3.32, 11.69], [-1.92, 5.54, 13.26], [-1.92, 3.32, 14.05], [-5.76, 1.11, 14.83], [-1.92, 3.32, 16.4], [-5.76, 1.11, 17.18], [-1.92, 5.54, 17.96], [-0.0, 4.43, 19.53], [-1.92, -1.11, 20.32], [-1.92, 3.32, 21.11], [-1.92, -1.1, 22.65], [-1.92, 3.33, 23.44], [-0.01, 4.43, 24.23], [-0.24, 2.37, 46.78], [-1.69, -0.95, 46.78], [-3.85, 1.97, 46.78], [-1.93, 1.13, 45.38], [-0.01, 4.45, 45.39], [-1.71, 3.22, 44.0], [-0.23, -0.1, 44.0], [-3.85, 0.28, 44.0], [-4.04, 2.36, 40.96], [-5.57, -0.98, 40.96], [-1.94, 5.34, 40.96], [-0.01, 4.46, 39.59], [-3.85, -2.19, 39.58], [-5.58, 3.23, 38.21], [-4.04, -0.08, 38.21], [-1.92, 3.57, 38.21], [-2.12, -0.97, 35.21], [-3.65, 2.34, 35.21], [-0.02, 2.02, 35.21], [-3.85, -2.19, 33.84], [-1.93, 1.13, 33.83], [-3.66, -0.09, 32.46], [-2.12, 3.25, 32.46], [-0.0, 0.25, 32.46], [-0.24, 2.37, 29.43], [-1.7, -0.96, 29.43], [-3.85, 1.96, 29.43], [-1.93, 1.12, 28.04], [-0.01, 4.44, 28.05], [-1.77, 3.24, 26.7], [-0.18, -0.08, 26.7], [-3.85, 0.21, 26.7]], "relaxed_positions_A": [[-3.83, 0.0, 6.98], [-1.92, 1.11, 7.79], [-3.83, 2.22, 8.58], [-1.92, 1.11, 10.12], [-3.84, 2.21, 10.9], [-3.84, -0.0, 11.69], [-3.84, 2.22, 13.26], [-3.84, 0.0, 14.05], [-1.92, 1.11, 14.83], [-3.84, 0.0, 16.4], [-1.92, 1.11, 17.18], [-3.84, 2.22, 17.96], [-1.92, 1.11, 19.53], [-3.84, 2.22, 20.31], [-3.84, -0.0, 21.1], [-3.84, 2.21, 22.65], [-3.84, -0.0, 23.43], [-1.92, 1.11, 24.23], [-5.75, 3.33, 6.98], [-3.84, 4.43, 7.79], [-5.75, -1.11, 8.58], [-3.84, 4.43, 10.12], [-0.0, 2.21, 10.9], [-5.76, 3.32, 11.69], [-5.76, -1.11, 13.26], [0.0, 0.0, 14.05], [-3.84, 4.43, 14.83], [0.0, 0.0, 16.4], [-3.84, 4.43, 17.18], [-5.76, -1.11, 17.96], [-3.84, -2.21, 19.53], [-0.0, 2.22, 20.31], [-5.76, -3.32, 21.1], [-0.01, 2.22, 22.65], [-0.0, 0.0, 23.43], [-3.84, -2.21, 24.22], [-1.91, 3.33, 6.98], [-5.75, 1.11, 7.79], [-1.91, 5.54, 8.58], [-5.76, 1.11, 10.12], [-1.92, -1.11, 10.9], [-1.92, 3.32, 11.69], [-1.92, 5.54, 13.26], [-1.92, 3.32, 14.05], [-5.76, 1.11, 14.83], [-1.92, 3.32, 16.4], [-5.76, 1.11, 17.18], [-1.92, 5.54, 17.96], [-0.0, 4.43, 19.53], [-1.92, -1.11, 20.31], [-1.92, 3.32, 21.1], [-1.92, -1.1, 22.65], [-1.93, 3.33, 23.43], [-0.0, 4.43, 24.23], [-0.24, 2.37, 46.75], [-1.69, -0.96, 46.75], [-3.85, 1.96, 46.76], [-1.93, 1.13, 45.36], [-0.01, 4.45, 45.36], [-1.71, 3.21, 43.98], [-0.23, -0.11, 43.98], [-3.84, 0.27, 43.98], [-4.03, 2.35, 40.93], [-5.57, -0.98, 40.94], [-1.94, 5.34, 40.93], [-0.01, 4.45, 39.56], [-3.85, -2.2, 39.55], [-5.58, 3.23, 38.18], [-4.04, -0.08, 38.18], [-1.92, 3.56, 38.18], [-2.12, -0.97, 35.18], [-3.65, 2.34, 35.18], [-0.02, 2.02, 35.18], [-3.85, -2.2, 33.81], [-1.93, 1.13, 33.8], [-3.66, -0.1, 32.43], [-2.12, 3.24, 32.43], [-0.0, 0.24, 32.43], [-0.24, 2.37, 29.42], [-1.69, -0.96, 29.42], [-3.85, 1.95, 29.42], [-1.93, 1.12, 28.02], [-0.01, 4.44, 28.02], [-1.76, 3.24, 26.68], [-0.17, -0.08, 26.68], [-3.85, 0.2, 26.68]], "largest_force_eV_per_A": 0.028}, "notes_on_the_results": {"warnings": ["In the slab of ScCl₃, the elements' potentials have shifted from the bulk's by amounts that differ by 0.33 eV, and their mean places its edges."]}, "run_times": ["structure search with the learned potential PET-MAD and D3 (86 atoms): 151 s on 16 vCPUs (AMD EPYC).", "r²SCAN+rVV10 potentials and edges of a bulk crystal in our DFT code, 2 runs (3 to 8 atoms): 7 to 9 s each on 16 vCPUs (AMD EPYC, Intel Xeon).", "HSE06 band edges of a bulk crystal in our DFT code, 2 runs (3 to 8 atoms): 5 to 12 s each on 16 vCPUs (AMD EPYC, Intel Xeon).", "r²SCAN+rVV10 relaxation of a slab in our DFT code, 3 runs (32 to 86 atoms): 34 to 308 s each on 16 vCPUs (Intel Xeon).", "r²SCAN+rVV10 single point of a slab in our DFT code, 3 runs (32 to 86 atoms): 21 to 97 s each on 16 vCPUs (Intel Xeon)."]}